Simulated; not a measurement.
{"series": "Adsorption of compounds of C on amorphous SiO₂ with 4.1 Si–CH₃ per nm²", "what_changes": "the ligands", "about": "These values are gathered from the members' own records, and the series may have further members that aren't given here. A pair of members is compared in the methods that have both. The methods disagree on it if two put it in opposite orders, each by more than any stated margin, and it's otherwise too close to tell if one is within that margin. Signs are counted likewise. A percentage is null where the mean size is within the margin. Agreement between methods doesn't show that they're right.", "quantities": [{"quantity": "adsorption energy, in eV", "methods_and_checks": ["Plane-wave PAW DFT, with one adsorbate in a periodic slab's cell. A learned potential proposed the poses, r²SCAN+rVV10 relaxed the best, and the other functionals took its lowest structure, which they relaxed again on metals and left as it was elsewhere, so another form may be lower in them. Each value is for the lowest structure found in which the adsorbate stays whole, counted from the clean slab and the free adsorbate, and is negative for binding. A member that reacted in every start, or in effect in its lowest structure, is missing. Reactions weren't searched for and no barrier was calculated, so a member with no remark on a lower product may be only metastable too. Members can also differ in their cell, as each one's coverage shows, and unlike surfaces in their slab's thickness and in how fully they're ended."], "members": [{"member": "CH4", "note": "0.7 per nm²; no bond to the surface, reaching below the outermost atoms; its class is unchecked against measurements", "r²SCAN+rVV10": -0.2, "rev-vdW-DF2": -0.21, "RPBE-D3": -0.24, "HSE06-D3": -0.25, "ωB97M-V": -0.22}, {"member": "CHF3", "note": "0.7 per nm²; no bond to the surface, reaching below the outermost atoms; its class is unchecked against measurements", "r²SCAN+rVV10": -0.41, "rev-vdW-DF2": -0.37, "RPBE-D3": -0.35, "HSE06-D3": -0.37, "ωB97M-V": -0.42}, {"member": "CF4", "note": "0.7 per nm²; no bond to the surface, reaching below the outermost atoms; its class is unchecked against measurements", "r²SCAN+rVV10": -0.33, "rev-vdW-DF2": -0.27, "RPBE-D3": -0.22, "HSE06-D3": -0.25, "ωB97M-V": -0.33}], "agreement": {"margin": 0.05, "all methods": {"on_each_member's_sign": {"agree": 3, "disagree": 0}, "on_each_pair's_order": {"agree": 2, "disagree": 0, "too_close_to_tell": 1}}, "rev-vdW-DF2 against r²SCAN+rVV10": {"on_each_member's_sign": {"agree": 3, "disagree": 0}, "on_each_pair's_order": {"agree": 3, "disagree": 0}, "mean_difference": 0.03, "mean_absolute_difference_as_percent_of_the_mean_size": 11.7, "mean_absolute_difference_in_changes_between_members_as_percent_of_their_mean_size": 33.3}, "RPBE-D3 against r²SCAN+rVV10": {"on_each_member's_sign": {"agree": 3, "disagree": 0}, "on_each_pair's_order": {"agree": 2, "disagree": 0, "too_close_to_tell": 1}, "mean_difference": 0.0433, "mean_absolute_difference_as_percent_of_the_mean_size": 22.3, "mean_absolute_difference_in_changes_between_members_as_percent_of_their_mean_size": 71.4}, "HSE06-D3 against r²SCAN+rVV10": {"on_each_member's_sign": {"agree": 3, "disagree": 0}, "on_each_pair's_order": {"agree": 2, "disagree": 0, "too_close_to_tell": 1}, "mean_difference": 0.0233, "mean_absolute_difference_as_percent_of_the_mean_size": 18.1, "mean_absolute_difference_in_changes_between_members_as_percent_of_their_mean_size": 61.9}, "ωB97M-V against r²SCAN+rVV10": {"on_each_member's_sign": {"agree": 3, "disagree": 0}, "on_each_pair's_order": {"agree": 3, "disagree": 0}, "mean_difference": -0.01, "mean_absolute_difference_as_percent_of_the_mean_size": 3.2, "mean_absolute_difference_in_changes_between_members_as_percent_of_their_mean_size": 9.5}}}]}